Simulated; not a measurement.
{"property": "how strain changes a point defect's energies", "host": "monoclinic ZrO2", "formula": "ZrO2", "defect": "C on a site of O paired with Nb on a site of Zr", "symbol": "C_O–Nb_Zr", "method": "Plane-wave PAW DFT, in a supercell of 144 sites with one k-point away from Γ, Gaussian smearing of 0.01 eV and no symmetry, at 0 K and without vibrations, dispersion or spin–orbit coupling. Each charge starts from its own lowest site, structure and spin, which a search of many sites, rebonded shapes and random moves had found in r²SCAN and HSE06, without strain and with an older build. HSE06 relaxed the atoms to 0.005 eV/Å without strain, and to 0.01 at each strain of the series. DD-r²SCAN and r²SCAN each moved the atoms again, without strain. Each method has its own lattice and elastic constants, and its cutoff's middle is 510 eV in HSE06, 570 eV in DD-r²SCAN and 570 eV in r²SCAN. DD-r²SCAN is a dielectric-dependent global hybrid on r²SCAN, whose 20.6% of exact exchange is the inverse of r²SCAN's optical permittivity. Each relaxed cell was searched for lower electronic states, with an open shell's net spin held. A strained one starts from the unstrained structure and magnetic order, so another form may come lower under strain. Dipoles come from the stress less the perfect supercell's, averaged over the defect's own symmetry. Charged formation energies have Kumagai and Oba's correction, with r²SCAN's static permittivity and its slope in the strain. Their dipoles take the band edge's own slope, in place of the program's estimated offset.", "known_error": "Against measurements, and as a share of their mean size, HSE06 missed the volumes of 12 dopants in Si, Ge, GaAs and diamond by 20% on average, the pressure shifts of 16 levels in Si, Ge, GaAs and InP by 19%, and the traceless dipoles of 6 defects in Si and diamond by 26%, with every clear sign right. Most of those levels' shifts are largely the band's own. No other host was checked, and so no oxide or nitride.", "definitions": "Strain and stress are positive in tension. The conventional cell's a lies along x and its b in the plane of x and y, and tensors are listed as xx, yy, zz, yz, xz and xy. The elastic dipole is minus the formation energy's slope in the strain, with the atoms' chemical potentials fixed. The relaxation volume is that energy's slope in the pressure, where 1 Å³ is 6.24 meV/GPa. It's the crystal's change of volume at a fixed number of sites. An atom's listed neighbours are only its nearest, and may leave out bonds that are over about a tenth longer. A charged defect's values depend on where its electrons go, and have the Fermi level tied to the valence band's top unless they name the conduction band. Where a strain splits either edge, dipoles and slopes take its mean, while the series takes the highest valence state and the lowest conduction one. Under biaxial strain the crystal is a film on the named plane with a free face, and under uniaxial stress a bar along the named direction with free sides, both by linear elasticity. The values hold only for the printed form and its copies under the host's symmetry. Any form on an unlike site or along an unlike bond wasn't strained, though it can lie close in energy and have slopes of the other sign.", "notes": ["By the search it can also take the charge +5 and +7, at which it wasn't strained.", "All the methods share a supercell and k-point that needn't have the host's symmetry. Where an unpaired electron has nearly equal orbitals to choose from, that can pick one or turn the dipole."], "host_crystal": {"space_group": "P2_1/c", "a_b_c_Å": {"HSE06": [5.15, 5.197, 5.323], "DD-r²SCAN": [5.135, 5.199, 5.305], "r²SCAN": [5.153, 5.225, 5.33]}, "β_in_HSE06_degrees": 99.6, "volume_per_atom_Å3": {"HSE06": 11.71, "DD-r²SCAN": 11.65, "r²SCAN": 11.8}, "bulk_modulus_GPa": {"HSE06": 203, "DD-r²SCAN": 185, "r²SCAN": 176}, "elastic_constants_in_HSE06_GPa": {"C11": 344, "C12": 177, "C13": 107, "C15": 45, "C22": 393, "C23": 170, "C25": -6, "C33": 293, "C35": 1, "C44": 87, "C46": -10, "C55": 92, "C66": 130}, "band_gap_eV": {"HSE06": 5.3, "DD-r²SCAN": 6.02, "r²SCAN": 4.15}, "gap_under_pressure_meV_per_GPa": {"HSE06": -3.6, "DD-r²SCAN": 1.9, "r²SCAN": 0.8}, "dipole_to_add_per_unit_charge_for_the_conduction_band_in_HSE06_eV": [0.1, 3.7, -3.5, 0.0, -2.1, 0.0]}, "states": [{"charge": 3, "net_spin_μB": 0, "structure_in_HSE06": {"point_group_within_0.1_Å": "1", "in_words": "One Nb has 5 O at 1.95 to 2.11 Å, 1 C at 2.01 Å and 1 O at 2.27 Å, and lies 0.40 Å from a site of Zr, which in the perfect crystal has 7 neighbours at a mean 2.15 Å. One C lies between the sites, with 2 O at 1.46 to 1.47 Å and 1 Nb at 2.01 Å. A site of O, which in the perfect crystal has 3 neighbours at a mean 2.08 Å, is empty, with 2 Zr at 2.16 to 2.24 Å and 1 Nb at 2.34 Å from its middle. The host's other largest moves are O by 0.60 Å and O by 0.54 Å.", "nearest_atoms_Å": ["Nb 1.11 0.86 -0.17", "C -0.66 -0.09 -0.28", "O -0.22 -0.19 -1.68", "O -0.94 1.34 -0.30", "O 1.45 2.24 1.17", "O 2.33 -0.32 -1.18", "O 1.76 -0.28 1.38", "O 1.78 2.28 -1.48", "Zr -2.29 -1.83 0.12", "Zr 0.32 -1.45 2.48"]}, "Bader_charges_and_volumes_in_HSE06": "Nb +2.64 e and 9.6 Å³; C +0.17 e and 10.0 Å³; the perfect host's O -1.36 e and 12.7 Å³; the perfect host's Zr +2.73 e and 9.8 Å³", "elastic_dipole_eV": {"HSE06": [1.3, 1.9, 5.8, 0.7, 5.7, -0.1], "DD-r²SCAN": [-0.2, 1.6, 2.4, 0.7, 6.3, 0.3], "r²SCAN": [0.5, 1.9, 2.7, 0.7, 5.8, 0.3]}, "relaxation_volume_Å3": {"HSE06": 1.9, "DD-r²SCAN": -0.4, "r²SCAN": 0.1}, "relaxation_volume_with_the_Fermi_level_at_the_conduction_band_Å3": {"HSE06": 0.2, "DD-r²SCAN": 0.5, "r²SCAN": 0.4}, "slopes_of_the_formation_energy": {"meV_per_%_of_biaxial_strain": {"(0 0 1)": {"HSE06": 47, "DD-r²SCAN": 33, "r²SCAN": 24}}, "meV_per_%_of_strain_under_uniaxial_stress": {"[1 0 0]": {"HSE06": 31, "DD-r²SCAN": 45, "r²SCAN": 36}}}}, {"charge": -1, "net_spin_μB": 0, "structure_in_HSE06": {"point_group_within_0.1_Å": "1", "in_words": "One Nb has 1 C at 1.92 Å and 6 O at 2.02 to 2.27 Å, and lies on a site of Zr, which in the perfect crystal has 7 neighbours at a mean 2.15 Å. One C has 1 Nb at 1.92 Å and 3 Zr at 2.20 to 2.27 Å, and lies on a site of O, which in the perfect crystal has 4 neighbours at a mean 2.21 Å.", "nearest_atoms_Å": ["Nb 0.26 0.67 0.64", "C -0.27 -0.67 -0.63", "O 1.49 2.13 -0.03", "O 1.99 -0.35 1.02", "O -1.25 1.78 1.65", "Zr -1.89 -1.83 0.30", "O -0.79 -0.80 1.99", "Zr -1.45 0.28 -2.29", "O -0.85 1.88 -0.93", "Zr 0.72 -2.29 -1.89", "O 1.06 1.38 2.64"]}, "Bader_charges_and_volumes_in_HSE06": "Nb +2.59 e and 9.8 Å³; C -1.68 e and 14.3 Å³", "elastic_dipole_eV": {"HSE06": [2.9, -0.7, -0.3, 0.3, -1.1, -1.5], "DD-r²SCAN": [4.2, -0.8, 2.2, 0.3, -1.4, -1.6], "r²SCAN": [4.1, -0.7, 2.0, 0.2, -1.3, -1.4]}, "relaxation_volume_Å3": {"HSE06": 0.9, "DD-r²SCAN": 3.0, "r²SCAN": 2.9}, "relaxation_volume_with_the_Fermi_level_at_the_conduction_band_Å3": {"HSE06": 1.5, "DD-r²SCAN": 2.7, "r²SCAN": 2.8}, "slopes_of_the_formation_energy": {"meV_per_%_of_biaxial_strain": {"(0 0 1)": {"HSE06": -30, "DD-r²SCAN": -17, "r²SCAN": -19}}, "meV_per_%_of_strain_under_uniaxial_stress": {"[1 0 0]": {"HSE06": -38, "DD-r²SCAN": -53, "r²SCAN": -51}}}}, {"charge": -2, "net_spin_μB": 1, "structure_in_HSE06": {"point_group_within_0.04_Å": "1", "in_words": "One Nb has 1 C at 2.02 Å and 6 O at 2.09 to 2.31 Å, and lies on a site of Zr, which in the perfect crystal has 7 neighbours at a mean 2.15 Å. One C has 1 Nb at 2.02 Å and 3 Zr at 2.15 to 2.21 Å, and lies on a site of O, which in the perfect crystal has 4 neighbours at a mean 2.21 Å. The largest moments, in μB, are 0.71 on Nb.", "nearest_atoms_Å": ["Nb 0.26 0.69 0.69", "C -0.27 -0.70 -0.68", "O 1.51 2.20 -0.04", "O 2.04 -0.38 1.03", "Zr -1.85 -1.80 0.27", "Zr 0.71 -2.23 -1.87", "O -1.29 1.86 1.72", "Zr -1.42 0.28 -2.29", "O 1.05 1.38 2.63", "O -0.80 -0.80 2.00", "O -0.87 1.89 -0.95"]}, "Bader_charges_and_volumes_in_HSE06": "Nb +2.35 e and 10.8 Å³; C -1.78 e and 14.5 Å³", "elastic_dipole_eV": {"HSE06": [10.2, 2.8, 0.8, 0.1, -1.7, -1.6], "DD-r²SCAN": [12.6, 3.0, 5.0, 0.0, -2.0, -1.7], "r²SCAN": [11.1, 2.1, 4.2, 0.0, -2.3, -1.5]}, "relaxation_volume_Å3": {"HSE06": 4.1, "DD-r²SCAN": 7.7, "r²SCAN": 7.1}, "relaxation_volume_with_the_Fermi_level_at_the_conduction_band_Å3": {"HSE06": 5.2, "DD-r²SCAN": 7.1, "r²SCAN": 6.9}, "slopes_of_the_formation_energy": {"meV_per_%_of_biaxial_strain": {"(0 0 1)": {"HSE06": -130, "DD-r²SCAN": -112, "r²SCAN": -98}}, "meV_per_%_of_strain_under_uniaxial_stress": {"[1 0 0]": {"HSE06": -99, "DD-r²SCAN": -123, "r²SCAN": -113}}}}], "levels": [{"transition": "(+3/-1)", "notes": ["These charges' lowest forms are different centres, on unlike sites, along unlike axes or with their parts exchanged. So this level and its shifts hold only if the defect can move from one to the other."], "above_the_valence_band_eV": {"HSE06": 2.75, "DD-r²SCAN": 3.08, "r²SCAN": 1.93}, "growth_of_its_distance_from_the_valence_band_meV_per_GPa": {"HSE06": -2, "DD-r²SCAN": 5, "r²SCAN": 4}, "growth_of_its_distance_from_the_conduction_band_meV_per_GPa": {"HSE06": -2, "DD-r²SCAN": -3, "r²SCAN": -4}}, {"transition": "(-1/-2)", "above_the_valence_band_eV": {"HSE06": 4.85, "DD-r²SCAN": 5.23, "r²SCAN": 4.13}, "growth_of_its_distance_from_the_valence_band_meV_per_GPa": {"HSE06": 20, "DD-r²SCAN": 29, "r²SCAN": 26}, "growth_of_its_distance_from_the_conduction_band_meV_per_GPa": {"HSE06": -23, "DD-r²SCAN": -27, "r²SCAN": -25}}], "agreement_of_the_methods": "Each of the defect's volumes and slopes has 3 methods. Of the 14 that aren't close to zero, they differ on the sign of 2 (the volume of the charge +3 and the shift of (+3/-1) from the valence band), and their range is a median 37% of the largest size. They differ on the order of the charges' volumes.", "series_in_HSE06": {"hydrostatic_pressure": {"volume_change_%": [-1.5, 0.0, 1.5], "pressure_GPa": [2.91, 0.0, -3.05], "band_gap_eV": [5.294, 5.296, 5.311], "charge_+3": {"change_in_formation_energy_meV": [19, 0, -68], "the_same_at_the_conduction_band_meV": [13, 0, -23], "mean_distance_from_Nb_to_its_5_nearest_O_Å": [2.017, 2.022, 2.027], "mean_distance_from_C_to_its_2_nearest_O_Å": [1.464, 1.464, 1.465]}, "charge_-1": {"change_in_formation_energy_meV": [33, 0, -8], "mean_distance_from_Nb_to_its_1_nearest_C_Å": [1.911, 1.915, 1.919], "mean_distance_from_C_to_its_1_nearest_Nb_Å": [1.911, 1.915, 1.919]}, "charge_-2": {"change_in_formation_energy_meV": [106, 0, -60], "mean_distance_from_Nb_to_its_1_nearest_C_Å": [2.01, 2.018, 2.025], "mean_distance_from_C_to_its_1_nearest_Nb_Å": [2.01, 2.018, 2.025]}, "(+3/-1)_between_different_centres_above_the_valence_band_eV": [2.754, 2.751, 2.766], "(-1/-2)_above_the_valence_band_eV": [4.925, 4.852, 4.8]}, "biaxial_strain_on_(0 0 1)": {"strain_%": [-2.0, -1.0, 0.0, 1.0, 2.0], "stress_GPa": [-8.19, -4.09, 0.0, 3.97, 7.74], "volume_change_per_unit_strain": 1.05, "band_gap_eV": [5.553, 5.396, 5.296, 5.226, 5.17], "rise_of_the_valence_top_beyond_its_mean_slope_meV": [-42, -12, 0, -10, -36], "charge_+3": {"change_in_formation_energy_meV": [-229, -86, 0, 8, -48], "the_same_at_the_conduction_band_meV": [542, 213, 0, -202, -427], "mean_distance_from_Nb_to_its_5_nearest_O_Å": [2.011, 2.017, 2.022, 2.026, 2.03], "mean_distance_from_C_to_its_2_nearest_O_Å": [1.461, 1.463, 1.464, 1.465, 1.464]}, "charge_-1": {"change_in_formation_energy_meV": [97, 39, 0, -23, -34], "mean_distance_from_Nb_to_its_1_nearest_C_Å": [1.905, 1.91, 1.915, 1.92, 1.923], "mean_distance_from_C_to_its_1_nearest_Nb_Å": [1.905, 1.91, 1.915, 1.92, 1.923]}, "charge_-2": {"change_in_formation_energy_meV": [325, 148, 0, -115, -205], "mean_distance_from_Nb_to_its_1_nearest_C_Å": [2.001, 2.01, 2.018, 2.027, 2.036], "mean_distance_from_C_to_its_1_nearest_Nb_Å": [2.001, 2.01, 2.018, 2.027, 2.036]}, "(+3/-1)_between_different_centres_above_the_valence_band_eV": [2.832, 2.782, 2.751, 2.743, 2.754], "(-1/-2)_above_the_valence_band_eV": [5.08, 4.961, 4.852, 4.759, 4.681]}, "uniaxial_stress_along_[1 0 0]": {"strain_%": [-1.0, 0.0, 1.0], "stress_GPa": [-2.3, 0.0, 2.43], "volume_change_per_unit_strain": 0.47, "band_gap_eV": [5.296, 5.296, 5.285], "charge_+3": {"change_in_formation_energy_meV": [-33, 0, 19], "the_same_at_the_conduction_band_meV": [-34, 0, -14], "mean_distance_from_Nb_to_its_5_nearest_O_Å": [2.019, 2.022, 2.024], "mean_distance_from_C_to_its_2_nearest_O_Å": [1.464, 1.464, 1.465]}, "charge_-1": {"change_in_formation_energy_meV": [41, 0, -35], "mean_distance_from_Nb_to_its_1_nearest_C_Å": [1.914, 1.915, 1.916], "mean_distance_from_C_to_its_1_nearest_Nb_Å": [1.914, 1.915, 1.916]}, "charge_-2": {"change_in_formation_energy_meV": [102, 0, -96], "mean_distance_from_Nb_to_its_1_nearest_C_Å": [2.013, 2.018, 2.023], "mean_distance_from_C_to_its_1_nearest_Nb_Å": [2.013, 2.018, 2.023]}, "(+3/-1)_between_different_centres_above_the_valence_band_eV": [2.769, 2.751, 2.737], "(-1/-2)_above_the_valence_band_eV": [4.913, 4.852, 4.791]}}, "run_times": ["HSE06 relaxation and search for lower states of the perfect supercell, in the DFT code (144 atoms): 37 s on one H200.", "HSE06 relaxation and search for lower states, in the DFT code, 3 runs (144 atoms): 43 to 49 s each on one H100.", "HSE06 relaxations and searches for lower states under strain of the perfect supercell, in the DFT code, 2 runs (144 atoms): 54 to 107 s each on one H100.", "HSE06 relaxations and searches for lower states under strain of the perfect supercell, in the DFT code (144 atoms): 51 s on one H200.", "HSE06 relaxations and searches for lower states under strain, in the DFT code, 3 runs (144 atoms): 256 to 330 s each on one H100.", "DD-r²SCAN relaxation and search for lower states of the perfect supercell, in the DFT code (144 atoms): 49 s on one H200.", "DD-r²SCAN relaxation and search for lower states, in the DFT code, 3 runs (144 atoms): 54 to 61 s each on one H100.", "r²SCAN relaxation and search for lower states of the perfect supercell, in the DFT code (144 atoms): 147 s on 8 vCPUs (AMD EPYC).", "r²SCAN relaxation and search for lower states, in the DFT code, 3 runs (144 atoms): 314 to 505 s each on 8 vCPUs (AMD EPYC 9755)."]}